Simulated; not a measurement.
{"formula": "Fr8I3Br4", "space_group": "C2/m", "property": "Bader charges", "method": {"name": "r²SCAN+rVV10, with Bader's analysis of the density", "program": "our DFT code", "known_error": "In our tests on over 100 crystals, our DFT code's and VASP's mean charges of an element differed by 0.01 e in the median, and by about 0.3 e at most, in perchlorates, where our DFT code's match a calculation with all the electrons."}, "notes": ["Sites are numbered by element in the order of the structure's list, and are given only where an element's atoms differ by 0.05 e or more.", "A Bader charge is not an oxidation state: in a salt it's usually smaller, and in an alloy it also counts how the atoms share the space.", "Our own script averages the atoms' charges, and gives any maximum of the density on a bond between two like atoms of a non-metal or metalloid to those atoms.", "Electrons between the atoms, as in an electride, count as an atom's unless the density has a maximum there.", "The values leave out spin–orbit coupling.", "The remaining notes are on the crystal's structure and ground state.", "Nearly all the compounds of Fr from which the hull is built are copies of like elements' compounds, so a missing competing phase is likelier than usual.", "Without a U, r²SCAN+rVV10 can turn an insulating oxide or halide with moments into a metal.", "r²SCAN+rVV10 can give a metal moments that are too large, or that the real one lacks, and can choose the wrong order."], "caution": "The crystal's structure or ground state is in some doubt; see the notes after the results.", "structure": {"cell": {"a": 15.187, "b": 15.193, "c": 10.751, "beta": 134.99}, "sites": [["Fr", "4g", 0, 0.2562, 0], ["Fr", "4h", 0, 0.2535, 0.5], ["Fr", "4i", 0.2587, 0, 0.5116], ["Fr", "4i", 0.2607, 0, 0.0086], ["I", "2a", 0, 0, 0], ["I", "4e", 0.25, 0.25, 0], ["Br", "2b", 0, 0.5, 0], ["Br", "2d", 0, 0.5, 0.5], ["Br", "4f", 0.25, 0.25, 0.5]], "relaxed_in": "r²SCAN+rVV10", "starting_structure": "a guess, made by putting other elements into another crystal's structure, with its cell estimated from like compounds, by learned potentials and a fit to DFT's volumes"}, "values": {"mean_charges_e": {"Fr": 0.78, "I": -0.82, "Br": -0.86}, "charges_of_unlike_sites_e": {"Fr1": 0.83, "Fr2": 0.76, "Fr3": 0.77, "Fr4": 0.76}, "mean_basin_volumes_Å3": {"Fr": 51.9, "I": 62.0, "Br": 51.5}, "electrons_outside_the_atoms_per_formula_unit": 0.31}, "ground_state": {"method": "r²SCAN+rVV10", "program": "our DFT code", "energy_above_hull_meV_per_atom": 78, "magnetic_order": "ferromagnetic", "kind_of_order_is_decided_in_this_method": false}, "notes_on_the_results": {"notes": ["The density has maxima away from the nuclei, whose 0.31 electrons per formula unit belong to no atom.", "The basins leave out 8% of the cell, where the density is under 0.001 electrons per bohr³ or belongs to no atom.", "The remaining notes are on the crystal's structure and ground state.", "The magnetic order is undecided, since a rougher run with opposed spins, which are slight within the atomic spheres, ended near or below parallel spins and wasn't followed up."]}, "run_times": {"this_property": ["Our DFT code, r²SCAN+rVV10 single point with Bader charges (15 atoms, 5×5×5 k-mesh, spin-polarised): 3.9 min on 16 vCPUs (Intel Xeon)."]}}